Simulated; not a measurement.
{"material": "R-3c LaCuO₃(01-12) on P6₃/mmc MoSe₂(0001)", "family": "metals on semiconductors and insulators", "design": {"substrate": "MoSe2", "film": "LaCuO3", "fit": 1}, "method": "One abrupt interface between two stoichiometric slabs in vacuum, at 0 K, with the film strained to the substrate. Indices are on the axes of each space group's standard setting. Each crystal was relaxed beforehand in r²SCAN+rVV10 in VASP. The learned potential PET-MAD ranked its faces and endings, and with D3 chose the arrangement, and but for magnetic metals and some other magnets set the film's thinning and inner displacements and each slab's far face, which DFT holds as they are. r²SCAN+rVV10 in our DFT code (PAW, 480 eV, dipole correction) relaxed up to 6 Å on each side of the interface, and the same atoms of each slab alone, for up to three pairs of endings. The values are those of the pair with the highest work of separation less the cost of its two cuts, which is the potential's less what the bare slabs gain in DFT. Band edges are those of the unstrained bulk crystals in HSE06, plus any spin–orbit shift from r²SCAN in VASP, lined up by the atoms' potentials in each slab's middle, and followed to the interface along any field there.", "check_against_measurements": {"summary": "The barriers were compared with published measurements on 249 pairs, whatever face was measured and with a pair's two barriers related by its measured gap, and were 0.45 eV off for electrons and 0.53 for holes (root mean square), with the largest misses on wide gaps. Their differences between two substrates under one metal beat predicting none, though for electrons only narrowly without the gaps of over 5 eV, but those between two metals on one substrate didn't: they were 0.44 eV off against 0.38, though 70% of those measured at 0.2 eV or more had the right sign. The works were compared with those of 62 pairs, mostly from liquid drops on ceramics or glass and then raised by 28% (the median by which the solid metals' calculated surface energies exceed their liquids' measured surface tensions), and were 0.76 J/m² too high on average, most of all on nitrides, SiC and diamond, and their differences were worse than predicting none (1.04 against 0.54 J/m²). The dipole is unchecked. Where two metals' barriers were calculated to differ by 0.65 eV or more, the measured difference was typically a third of that, so a ranking of metals is the calculation's, and may not hold in real contacts. The 25 electron barriers that were calculated at 0.6 eV or less, with 1.5 eV or more for holes, were 0.5 eV too low on average. About a fifth of the library was added after this comparison: most of its magnets, ordered alloys and semimetals, every crystal of over 24 atoms, and those with Pr, Nd or a noble gas. Eleven electron barriers with those metals, seven of them Cr's, were then 0.77 eV off, or 0.43 without Cr on BN, which was 2.2 eV too low. Three more were stopped unfinished.", "properties": {"electron barrier": {"bar": "missed, with an error in a change of substrate of 0.63 eV, against a bar of 0.40 and 1.31 for predicting no change", "least_change_taken_as_resolved": "0.65 eV"}, "hole barrier": {"bar": "missed, with an error in a change of substrate of 0.80 eV, against a bar of 0.40 and 1.71 for predicting no change", "least_change_taken_as_resolved": "0.8 eV"}}, "failed": {"a barrier's change between two metals on one substrate": "an error of 0.44 eV, against a bar of 0.40 and 0.38 for predicting no change", "work of separation": "an error in a change of 1.04 J/m², against a bar of 0.45 and 0.54 for predicting no change"}}, "known_limit": "Against measurements of liquid metals on crystals with a gap, this method's works of separation did worse than predicting no change. They are those of ideal, clean faces, and can be many times the measured ones, above all on diamond, SiC and nitrides.", "warnings": ["Nothing tests how far the two crystals would react in time, or whether this interface could be grown. Other faces, endings or oxygen contents can give very different values."], "caution": "Some of these results are doubtful; see the notes after them.", "substrate": {"formula": "MoSe2", "space_group": "P6_3/mmc", "lattice_lengths_A": [3.31, 3.31, 13.126], "face": "(0001)", "cells_in_the_ending": 1, "outer_planes_before_relaxing": "Se, Mo at 1.7 Å", "on_the_relaxed_bare_face": "each element's outermost atom lies at a depth of 0.0 Å for Se and 1.7 Å for Mo", "hse06_gap_eV": 1.4, "r2scan_rvv10_gap_without_spin_orbit_coupling_eV": 1.0, "spin_orbit_coupling_included": true, "bare_ionisation_energy_eV": 5.4, "bare_electron_affinity_eV": 4.0}, "film": {"formula": "LaCuO3", "space_group": "R-3c", "lattice_lengths_A": [5.47, 5.47, 13.144], "face": "(01-12)", "cells_in_the_ending": 1, "outer_planes_before_relaxing": "Cu₂O₂, O₂ at 0.4 Å, La₂O₂ at 2.1 Å", "on_the_relaxed_bare_face": "each element's outermost atom lies at a depth of 0.0 Å for Cu, 0.1 Å for O and 1.6 Å for La", "note": "The lattice lengths are the unstrained crystal's, and the bare levels the strained film's.", "bare_work_function_eV": 6.52}, "fit": "3 cells of LaCuO₃(01-12) on 10 of MoSe₂(0001), with [2-1-10] along [1-100], in 94.9 Å² and 210 atoms; the film is strained by +4.8% and +2.1% in the plane and −2.6% along its normal", "values": {"electron_barrier_eV": 0.63, "hole_barrier_eV": 0.77, "work_of_separation_J_per_m2": 0.62, "shortest_distance_across_A": 1.71, "interface_dipole_eV": 1.9}, "standard_errors": {}, "definitions": {"electron_barrier_eV": "The substrate's conduction edge less the Fermi level.", "hole_barrier_eV": "The Fermi level less the substrate's valence edge.", "work_of_separation_J_per_m2": "The energy to part the interface into two relaxed slabs, with the film still strained.", "shortest_distance_across_A": "The shortest distance between an atom of the substrate and one of the film.", "interface_dipole_eV": "How far joining raises the film's levels against the substrate's, from where a common vacuum level puts them."}, "search": ["the learned potential PET-MAD, with D3's dispersion, relaxed 32 placings of 2 pairs of endings, and has a work of separation of 0.82 J/m² for this one", "MoSe₂ ends, before relaxing and in one cell of its face, in Se, Mo at 1.7 Å", "LaCuO₃ ends, before relaxing and in one cell of its face, in Cu₂O₂, O₂ at 0.4 Å, La₂O₂ at 2.1 Å"], "other_endings": ["in the same DFT with LaCuO₃ ending in La₂O₂, Cu₂O₂ at 1.8 Å, O₂ at 2.1 Å, which ranks 0.10 J/m² behind: electron barrier 0.30 eV, hole barrier 1.10 eV, dipole −1.40 eV and work of separation 0.53 J/m², with a bare work function of 2.90 eV for LaCuO₃ and O–Se nearest across (its joined cell's furthest atom, of La, moved 0.27 Å)"], "bonding": "shortest distance across 1.71 Å (O–Se, the film's atom first); contacts within 1.17 times their covalent radii and 0.7 Å of both atoms' shortest: O–Se 2.1 per nm² at 1.71–1.72 Å, Cu–Se 4.2 per nm² at 2.64–2.66 Å", "structure": {"cell_A": [[0.0, 5.733, 0.0], [-16.55, 0.0, 0.0], [0.0, 0.0, 50.4]], "symbols": "Se Mo Se Se Mo Se Se Mo Se Se Mo Se Se Mo Se Se Mo Se Se Mo Se Se Mo Se Se Mo Se Se Mo Se Se Mo Se Se Mo Se Se Mo Se Se Mo Se Se Mo Se Se Mo Se Se Mo Se Se Mo Se Se Mo Se Se Mo Se Se Mo Se Se Mo Se Se Mo Se Se Mo Se Se Mo Se Se Mo Se Se Mo Se Se Mo Se Se Mo Se Se Mo Se Se Mo Se Se Mo Se Se Mo Se Se Mo Se Se Mo Se Se Mo Se Se Mo Se Se Mo Se Se Mo Se Se Mo Se La La O O O O Cu Cu O O La La O O O O Cu Cu O O La La O O O O Cu Cu O O La La O O O O Cu Cu O O La La O O O O Cu Cu O O La La O O O O Cu Cu O O La La O O O O Cu Cu O O La La O O O O Cu Cu O O La La O O O O Cu Cu O O", "substrate_atoms": 120, "positions_from_the_learned_potential_A": [[-11.58, 0.96, 7.67], [-13.24, 1.91, 9.32], [-11.58, 0.95, 10.97], [-13.24, 1.91, 14.26], [-11.58, 0.96, 15.92], [-13.24, 1.91, 17.58], [-11.58, 0.96, 20.82], [-13.24, 1.91, 22.48], [-11.58, 0.96, 24.14], [-13.24, 1.88, 27.38], [-11.6, 0.93, 29.07], [-13.27, 1.89, 30.68], [-13.24, 3.82, 7.67], [-14.89, 4.78, 9.32], [-13.24, 3.82, 10.97], [-14.89, 4.78, 14.26], [-13.24, 3.82, 15.92], [-14.89, 4.78, 17.58], [-13.24, 3.82, 20.82], [-14.89, 4.78, 22.48], [-13.24, 3.82, 24.14], [-14.9, 4.75, 27.36], [-13.27, 3.79, 29.03], [-14.9, 4.75, 30.69], [-8.27, 0.96, 7.67], [-9.93, 1.91, 9.32], [-8.27, 0.95, 10.97], [-9.93, 1.91, 14.26], [-8.27, 0.96, 15.92], [-9.93, 1.91, 17.58], [-8.27, 0.96, 20.82], [-9.93, 1.91, 22.48], [-8.27, 0.96, 24.14], [-9.95, 1.93, 27.42], [-8.28, 1.01, 29.08], [-9.96, 1.89, 30.73], [-9.93, 3.82, 7.67], [-11.58, 4.78, 9.32], [-9.93, 3.82, 10.97], [-11.58, 4.78, 14.26], [-9.93, 3.82, 15.92], [-11.58, 4.78, 17.58], [-9.93, 3.82, 20.82], [-11.58, 4.78, 22.48], [-9.93, 3.82, 24.14], [-11.58, 4.76, 27.41], [-9.97, 3.81, 29.11], [-11.66, 4.75, 30.71], [-4.96, 0.96, 7.67], [-6.62, 1.91, 9.32], [-4.96, 0.95, 10.97], [-6.62, 1.91, 14.26], [-4.96, 0.96, 15.92], [-6.62, 1.91, 17.58], [-4.96, 0.96, 20.82], [-6.62, 1.91, 22.48], [-4.96, 0.96, 24.14], [-6.63, 1.94, 27.41], [-4.97, 1.01, 29.07], [-6.63, 1.94, 30.74], [-6.62, 3.82, 7.67], [-8.27, 4.78, 9.32], [-6.62, 3.82, 10.97], [-8.27, 4.78, 14.26], [-6.62, 3.82, 15.92], [-8.27, 4.78, 17.58], [-6.62, 3.82, 20.82], [-8.27, 4.78, 22.48], [-6.62, 3.82, 24.14], [-8.3, 4.8, 27.46], [-6.63, 3.83, 29.1], [-8.29, 4.84, 30.67], [-1.65, 0.96, 7.67], [-3.31, 1.91, 9.32], [-1.65, 0.95, 10.97], [-3.31, 1.91, 14.26], [-1.66, 0.96, 15.92], [-3.31, 1.91, 17.58], [-1.66, 0.96, 20.82], [-3.31, 1.91, 22.48], [-1.66, 0.96, 24.14], [-3.31, 1.93, 27.42], [-1.66, 0.93, 29.07], [-3.3, 1.89, 30.73], [-3.31, 3.82, 7.67], [-4.96, 4.78, 9.32], [-3.31, 3.82, 10.97], [-4.96, 4.78, 14.26], [-3.31, 3.82, 15.92], [-4.96, 4.78, 17.58], [-3.31, 3.82, 20.82], [-4.96, 4.78, 22.48], [-3.31, 3.82, 24.14], [-4.96, 4.8, 27.46], [-3.28, 3.81, 29.11], [-4.97, 4.84, 30.67], [-14.89, 0.96, 7.67], [-16.55, 1.91, 9.32], [-14.89, 0.95, 10.97], [0.0, 1.91, 14.26], [-14.89, 0.96, 15.92], [0.0, 1.91, 17.58], [-14.89, 0.96, 20.82], [0.0, 1.91, 22.48], [-14.89, 0.96, 24.14], [-0.02, 1.88, 27.38], [-14.9, 0.92, 29.03], [-16.54, 1.89, 30.68], [-16.55, 3.82, 7.67], [-1.65, 4.78, 9.32], [-16.55, 3.82, 10.97], [-1.66, 4.78, 14.26], [0.0, 3.82, 15.92], [-1.66, 4.78, 17.58], [0.0, 3.82, 20.82], [-1.66, 4.78, 22.48], [0.0, 3.82, 24.14], [-1.68, 4.76, 27.41], [-16.54, 3.79, 29.03], [-1.6, 4.75, 30.71], [-0.92, 1.31, 42.37], [-14.71, 4.5, 42.37], [-1.2, 4.73, 42.73], [-14.99, 1.08, 42.73], [-13.38, 2.63, 41.03], [-16.14, 3.19, 41.03], [-1.08, 4.32, 40.76], [-14.87, 1.49, 40.76], [-16.34, 0.31, 40.53], [-13.58, 5.5, 40.53], [-14.89, 4.29, 38.75], [-1.11, 1.52, 38.74], [-14.83, 1.86, 38.9], [-1.06, 3.95, 38.89], [-16.23, 0.01, 37.3], [-13.48, 0.09, 37.28], [-14.89, 1.48, 37.05], [-1.09, 4.34, 37.02], [-13.56, 2.97, 36.85], [-16.33, 2.84, 36.87], [-1.01, 1.47, 34.97], [-14.9, 4.41, 34.95], [-1.0, 4.69, 35.22], [-14.9, 1.18, 35.24], [-13.56, 2.94, 33.52], [-16.23, 2.94, 33.52], [-12.19, 4.41, 33.31], [-14.9, 1.52, 33.27], [-16.28, 0.11, 33.25], [-13.54, 0.1, 33.27], [-6.43, 1.31, 42.37], [-3.67, 4.5, 42.37], [-6.71, 4.73, 42.73], [-3.96, 1.08, 42.73], [-2.35, 2.63, 41.03], [-5.11, 3.19, 41.03], [-6.59, 4.32, 40.76], [-3.83, 1.49, 40.76], [-5.31, 0.31, 40.53], [-2.55, 5.5, 40.53], [-3.86, 4.29, 38.75], [-6.63, 1.52, 38.74], [-3.79, 1.86, 38.9], [-6.57, 3.95, 38.89], [-5.21, 0.0, 37.27], [-2.45, 0.07, 37.25], [-3.86, 1.46, 36.99], [-6.61, 4.34, 36.96], [-2.55, 2.97, 36.78], [-5.29, 2.84, 36.82], [-6.63, 1.41, 35.18], [-3.82, 4.32, 34.99], [-6.6, 4.72, 35.03], [-4.03, 1.01, 35.14], [-2.38, 3.02, 33.57], [-5.23, 2.65, 33.61], [-1.06, 4.41, 33.31], [-3.71, 1.53, 33.36], [-5.22, 5.02, 32.37], [-2.51, 0.09, 33.37], [-11.95, 1.31, 42.37], [-9.19, 4.5, 42.37], [-12.23, 4.73, 42.73], [-9.48, 1.08, 42.73], [-7.87, 2.63, 41.03], [-10.63, 3.19, 41.03], [-12.11, 4.32, 40.76], [-9.35, 1.49, 40.76], [-10.83, 0.31, 40.53], [-8.07, 5.5, 40.53], [-9.38, 4.29, 38.75], [-12.14, 1.52, 38.74], [-9.31, 1.86, 38.9], [-12.09, 3.95, 38.89], [-10.7, 5.71, 37.26], [-7.95, 0.08, 37.27], [-9.37, 1.45, 36.99], [-12.14, 4.34, 37.02], [-8.03, 2.96, 36.8], [-10.78, 2.84, 36.78], [-12.25, 1.47, 34.97], [-9.46, 4.32, 35.0], [-12.19, 4.69, 35.22], [-9.21, 1.0, 35.14], [-8.01, 2.65, 33.61], [-10.87, 3.02, 33.56], [-6.63, 3.83, 33.1], [-9.54, 1.53, 33.36], [-10.75, 0.1, 33.36], [-8.03, 5.02, 32.38]], "relaxed_positions_A": [[-11.58, 0.96, 7.67], [-13.24, 1.91, 9.32], [-11.58, 0.95, 10.97], [-13.24, 1.91, 14.26], [-11.58, 0.96, 15.92], [-13.24, 1.91, 17.58], [-11.58, 0.96, 20.82], [-13.24, 1.91, 22.48], [-11.58, 0.96, 24.14], [-13.25, 1.86, 27.38], [-11.6, 0.91, 29.06], [-13.27, 1.87, 30.69], [-13.24, 3.82, 7.67], [-14.89, 4.78, 9.32], [-13.24, 3.82, 10.97], [-14.89, 4.78, 14.26], [-13.24, 3.82, 15.92], [-14.89, 4.78, 17.58], [-13.24, 3.82, 20.82], [-14.89, 4.78, 22.48], [-13.24, 3.82, 24.14], [-14.9, 4.73, 27.35], [-13.27, 3.78, 29.02], [-14.9, 4.72, 30.71], [-8.27, 0.96, 7.67], [-9.93, 1.91, 9.32], [-8.27, 0.95, 10.97], [-9.93, 1.91, 14.26], [-8.27, 0.96, 15.92], [-9.93, 1.91, 17.58], [-8.27, 0.96, 20.82], [-9.93, 1.91, 22.48], [-8.27, 0.96, 24.14], [-9.96, 1.91, 27.4], [-8.27, 1.02, 29.05], [-9.96, 1.88, 30.73], [-9.93, 3.82, 7.67], [-11.58, 4.78, 9.32], [-9.93, 3.82, 10.97], [-11.58, 4.78, 14.26], [-9.93, 3.82, 15.92], [-11.58, 4.78, 17.58], [-9.93, 3.82, 20.82], [-11.58, 4.78, 22.48], [-9.93, 3.82, 24.14], [-11.6, 4.75, 27.38], [-10.01, 3.79, 29.09], [-11.67, 4.74, 30.71], [-4.96, 0.96, 7.67], [-6.62, 1.91, 9.32], [-4.96, 0.95, 10.97], [-6.62, 1.91, 14.26], [-4.96, 0.96, 15.92], [-6.62, 1.91, 17.58], [-4.96, 0.96, 20.82], [-6.62, 1.91, 22.48], [-4.96, 0.96, 24.14], [-6.63, 1.93, 27.37], [-4.98, 1.02, 29.05], [-6.63, 1.92, 30.75], [-6.62, 3.82, 7.67], [-8.27, 4.78, 9.32], [-6.62, 3.82, 10.97], [-8.27, 4.78, 14.26], [-6.62, 3.82, 15.92], [-8.27, 4.78, 17.58], [-6.62, 3.82, 20.82], [-8.27, 4.78, 22.48], [-6.62, 3.82, 24.14], [-8.31, 4.78, 27.46], [-6.63, 3.8, 29.07], [-8.3, 4.83, 30.62], [-1.65, 0.96, 7.67], [-3.31, 1.91, 9.32], [-1.65, 0.95, 10.97], [-3.31, 1.91, 14.26], [-1.66, 0.96, 15.92], [-3.31, 1.91, 17.58], [-1.66, 0.96, 20.82], [-3.31, 1.91, 22.48], [-1.66, 0.96, 24.14], [-3.3, 1.91, 27.4], [-1.66, 0.91, 29.06], [-3.29, 1.88, 30.74], [-3.31, 3.82, 7.67], [-4.96, 4.78, 9.32], [-3.31, 3.82, 10.97], [-4.96, 4.78, 14.26], [-3.31, 3.82, 15.92], [-4.96, 4.78, 17.58], [-3.31, 3.82, 20.82], [-4.96, 4.78, 22.48], [-3.31, 3.82, 24.14], [-4.94, 4.78, 27.46], [-3.25, 3.79, 29.09], [-4.96, 4.83, 30.62], [-14.89, 0.96, 7.67], [-16.55, 1.91, 9.32], [-14.89, 0.95, 10.97], [0.0, 1.91, 14.26], [-14.89, 0.96, 15.92], [0.0, 1.91, 17.58], [-14.89, 0.96, 20.82], [0.0, 1.91, 22.48], [-14.89, 0.96, 24.14], [-0.01, 1.86, 27.38], [-14.9, 0.9, 29.03], [-16.54, 1.87, 30.69], [-16.55, 3.82, 7.67], [-1.65, 4.78, 9.32], [-16.55, 3.82, 10.97], [-1.66, 4.78, 14.26], [0.0, 3.82, 15.92], [-1.66, 4.78, 17.58], [0.0, 3.82, 20.82], [-1.66, 4.78, 22.48], [0.0, 3.82, 24.14], [-1.65, 4.75, 27.38], [-16.54, 3.78, 29.02], [-1.58, 4.73, 30.71], [-0.91, 1.32, 42.37], [-14.7, 4.51, 42.37], [-1.19, 4.74, 42.74], [-14.99, 1.1, 42.73], [-13.38, 2.64, 41.04], [-16.14, 3.2, 41.04], [-1.07, 4.33, 40.77], [-14.86, 1.51, 40.77], [-16.34, 0.33, 40.53], [-13.58, 5.51, 40.54], [-14.89, 4.31, 38.75], [-1.1, 1.53, 38.75], [-14.82, 1.88, 38.9], [-1.05, 3.96, 38.9], [-16.24, 0.02, 37.28], [-13.49, 0.12, 37.27], [-14.89, 1.5, 37.05], [-1.09, 4.36, 37.03], [-13.55, 3.0, 36.86], [-16.32, 2.85, 36.88], [-1.02, 1.48, 34.95], [-14.9, 4.43, 34.96], [-1.03, 4.66, 35.23], [-14.9, 1.24, 35.24], [-13.56, 2.97, 33.51], [-16.24, 2.97, 33.51], [-12.2, 4.42, 33.3], [-14.9, 1.54, 33.26], [-16.28, 0.13, 33.29], [-13.54, 0.11, 33.3], [-6.43, 1.32, 42.37], [-3.67, 4.51, 42.37], [-6.71, 4.74, 42.74], [-3.95, 1.1, 42.73], [-2.34, 2.64, 41.04], [-5.1, 3.2, 41.04], [-6.59, 4.33, 40.77], [-3.83, 1.51, 40.77], [-5.3, 0.33, 40.53], [-2.54, 5.51, 40.54], [-3.85, 4.31, 38.75], [-6.62, 1.53, 38.75], [-3.79, 1.88, 38.9], [-6.57, 3.96, 38.9], [-5.22, 0.03, 37.26], [-2.45, 0.07, 37.25], [-3.86, 1.47, 36.99], [-6.61, 4.36, 36.94], [-2.55, 2.97, 36.78], [-5.28, 2.87, 36.81], [-6.63, 1.43, 35.17], [-3.81, 4.32, 34.97], [-6.6, 4.75, 34.98], [-4.02, 1.04, 35.12], [-2.37, 3.03, 33.53], [-5.23, 2.65, 33.56], [-1.06, 4.42, 33.3], [-3.71, 1.52, 33.32], [-5.23, 5.01, 32.3], [-2.5, 0.07, 33.36], [-11.94, 1.32, 42.37], [-9.18, 4.51, 42.37], [-12.22, 4.74, 42.74], [-9.47, 1.1, 42.73], [-7.86, 2.64, 41.04], [-10.62, 3.2, 41.04], [-12.1, 4.33, 40.77], [-9.34, 1.51, 40.77], [-10.82, 0.33, 40.53], [-8.06, 5.51, 40.54], [-9.37, 4.31, 38.75], [-12.14, 1.53, 38.75], [-9.3, 1.88, 38.9], [-12.08, 3.96, 38.9], [-10.71, 5.71, 37.25], [-7.95, 0.1, 37.26], [-9.36, 1.46, 36.99], [-12.14, 4.36, 37.03], [-8.01, 2.98, 36.79], [-10.75, 2.84, 36.79], [-12.24, 1.48, 34.95], [-9.47, 4.32, 34.98], [-12.17, 4.66, 35.23], [-9.22, 1.02, 35.12], [-8.02, 2.65, 33.57], [-10.88, 3.04, 33.52], [-6.63, 3.83, 33.07], [-9.54, 1.52, 33.33], [-10.76, 0.09, 33.35], [-8.03, 5.01, 32.3]], "largest_force_eV_per_A": 0.016}, "notes_on_the_results": {"warnings": ["The crystals have begun to react or mix, and the values include that. These atoms have lost at least half of their shortest bonds to their own crystal, and are bonded to the other: 2 O of LaCuO₃ (from Cu to Se)."]}, "run_times": ["structure search with the learned potential PET-MAD and D3 (210 atoms): 371 s on 16 vCPUs (AMD EPYC).", "r²SCAN+rVV10 potentials and edges of a bulk crystal in our DFT code (6 atoms): 5 s on 16 vCPUs (AMD EPYC).", "HSE06 band edges of a bulk crystal in our DFT code (6 atoms): 9 s on 16 vCPUs (AMD EPYC).", "r²SCAN+rVV10 relaxation of a slab in our DFT code, 5 runs (90 to 210 atoms): 85 to 1,778 s each on 16 vCPUs (AMD EPYC).", "r²SCAN+rVV10 single point of a slab in our DFT code, 2 runs (210 atoms): 338 to 584 s each on 60 vCPUs (Intel Xeon).", "r²SCAN+rVV10 single point of a slab in our DFT code, 3 runs (90 to 120 atoms): 61 to 157 s each on 16 vCPUs (AMD EPYC)."]}